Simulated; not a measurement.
{"material": "F-43m YNiBi(110) on F-43m CdTe(110)", "family": "junctions of semiconductors and insulators", "design": {"substrate": "CdTe", "film": "YNiBi", "fit": 1}, "method": "One abrupt interface between two stoichiometric slabs in vacuum, at 0 K, with the film strained to the substrate. Indices are on the axes of each space group's standard setting. Each crystal was relaxed beforehand in r²SCAN+rVV10 in VASP. The learned potential PET-MAD ranked its faces and endings, and with D3 chose the arrangement, and but for magnetic metals and some other magnets set the film's thinning and inner displacements and each slab's far face, which DFT holds as they are. r²SCAN+rVV10 in our DFT code (PAW, 480 eV, dipole correction) relaxed up to 6 Å on each side of the interface, and the same atoms of each slab alone, for up to three pairs of endings. The values are those of the pair with the highest work of separation less the cost of its two cuts, which is the potential's less what the bare slabs gain in DFT. Band edges are those of the unstrained bulk crystals in HSE06, plus any spin–orbit shift from r²SCAN in VASP, lined up by the atoms' potentials in each slab's middle, and followed to the interface along any field there.", "check_against_measurements": {"summary": "The valence offsets were compared with published measurements on 103 pairs, whatever face was measured, and the conduction offsets on 40, many of them derived from measured gaps. They were 0.91 and 0.93 eV off (root mean square). Half of the valence offsets were within 0.38 eV, but 19 missed by over 1 eV, and the worst by 3.9 eV. Sorted afterwards, those with a face that is said to be made neutral by a partly filled plane, or with a warning of a field, did no better than predicting no change, and those with a gap of over 6 eV were about 1.2 eV off. The work and the dipole are unchecked. About a fifth of the library was added after this comparison: most of its magnets, ordered alloys and semimetals, every crystal of over 24 atoms, and those with Pr, Nd or a noble gas.", "properties": {"valence offset": {"bar": "missed, with a mean error in a change of 0.92 eV, against a bar of 0.35 and 1.76 for predicting no change", "least_change_taken_as_resolved": "0.95 eV"}, "conduction offset": {"bar": "missed, with a mean error in a change of 0.70 eV, against a bar of 0.35 and 1.42 for predicting no change", "least_change_taken_as_resolved": "0.95 eV"}}}, "known_limit": "Our DFT code often warns that a k-mesh, which is shifted off Γ, lacks the crystal's symmetry. For 107 bulk crystals with that warning, the HSE06 gaps were within 0.1 eV of VASP's. Its effect on the slabs is untested.", "warnings": ["Spin–orbit coupling may close or invert YNiBi's gap, which these edges don't allow for, so they may be out by a few tenths of an eV.", "Nothing tests how far the two crystals would react in time, or whether this interface could be grown. Other faces, endings or oxygen contents can give very different values."], "caution": "Some of these results are doubtful; see the notes after them.", "substrate": {"formula": "CdTe", "space_group": "F-43m", "lattice_lengths_A": [6.527, 6.527, 6.527], "face": "(110)", "cells_in_the_ending": 1, "outer_planes_before_relaxing": "CdTe, CdTe at 2.3 Å", "on_the_relaxed_bare_face": "each element's outermost atom lies at a depth of 0.0 Å for Te and 0.8 Å for Cd", "hse06_gap_eV": 1.29, "r2scan_rvv10_gap_without_spin_orbit_coupling_eV": 1.17, "spin_orbit_coupling_included": true, "bare_ionisation_energy_eV": 5.45, "bare_electron_affinity_eV": 4.16}, "film": {"formula": "YNiBi", "space_group": "F-43m", "lattice_lengths_A": [6.427, 6.427, 6.427], "face": "(110)", "cells_in_the_ending": 1, "outer_planes_before_relaxing": "YNiBi, YNiBi at 2.3 Å", "on_the_relaxed_bare_face": "each element's outermost atom lies at a depth of 0.0 Å for Bi, 0.2 Å for Y and 0.4 Å for Ni", "note": "The lattice lengths are the unstrained crystal's, and the bare levels the strained film's.", "hse06_gap_eV": 0.22, "r2scan_rvv10_gap_without_spin_orbit_coupling_eV": 0.3, "spin_orbit_coupling_included": true, "bare_ionisation_energy_eV": 3.7, "bare_electron_affinity_eV": 3.49}, "fit": "1 cell of YNiBi(110) on 1 of CdTe(110), with [1-10] along [1-10], in 30.1 Å² and 50 atoms; the film is strained by +1.6% and +1.6% in the plane and −1.0% along its normal", "values": {"valence_offset_eV": 1.41, "conduction_offset_eV": 0.34, "work_of_separation_J_per_m2": 1.42, "shortest_distance_across_A": 2.64, "interface_dipole_eV": -0.33, "alignment": "a broken gap (type III), with the lower conduction edge in CdTe and the higher valence edge in YNiBi"}, "standard_errors": {"valence_offset_eV": 0.2, "conduction_offset_eV": 0.2, "interface_dipole_eV": 0.2}, "definitions": {"valence_offset_eV": "The film's valence edge less the substrate's.", "conduction_offset_eV": "The film's conduction edge less the substrate's.", "work_of_separation_J_per_m2": "The energy to part the interface into two relaxed slabs, with the film still strained.", "shortest_distance_across_A": "The shortest distance between an atom of the substrate and one of the film.", "interface_dipole_eV": "How far joining raises the film's levels against the substrate's, from where a common vacuum level puts them.", "standard_errors": "Rough allowances for tied endings, a field in a slab, charge in r²SCAN's bands or a semimetal's gap on the k-mesh. They aren't statistical, and leave out the method's own error."}, "search": ["the learned potential PET-MAD, with D3's dispersion, relaxed 32 placings, and has a work of separation of 1.42 J/m² for this one", "CdTe ends, before relaxing and in one cell of its face, in CdTe, CdTe at 2.3 Å", "YNiBi ends, before relaxing and in one cell of its face, in YNiBi, YNiBi at 2.3 Å"], "other_endings": [], "bonding": "shortest distance across 2.64 Å (Ni–Te, the film's atom first); contacts within 1.17 times their covalent radii and 0.7 Å of both atoms' shortest: Ni–Te 3.3 per nm² at 2.64 Å, Bi–Cd 3.3 per nm² at 2.87 Å, Y–Cd 3.3 per nm² at 3.12 Å, Y–Te 6.6 per nm² at 3.18–3.19 Å", "structure": {"cell_A": [[4.615, 0.0, 0.0], [0.0, 6.527, 0.0], [0.0, 0.0, 57.6]], "symbols": "Cd Te Cd Te Cd Te Cd Te Cd Te Cd Te Cd Te Cd Te Cd Te Cd Te Y Ni Bi Y Ni Bi Y Ni Bi Y Ni Bi Y Ni Bi Y Ni Bi Y Ni Bi Y Ni Bi Y Ni Bi Y Ni Bi", "substrate_atoms": 20, "positions_from_the_learned_potential_A": [[2.3, 3.73, 7.75], [4.61, 5.04, 6.94], [4.61, 6.46, 9.36], [2.3, 1.58, 9.49], [2.31, 3.26, 11.75], [0.0, 4.9, 11.75], [0.0, 6.53, 14.06], [2.31, 1.63, 14.06], [2.31, 3.26, 16.37], [0.0, 4.9, 16.37], [0.0, 0.0, 18.68], [2.31, 1.63, 18.68], [2.31, 3.26, 20.98], [0.0, 4.9, 20.98], [0.0, 0.0, 23.29], [2.31, 1.63, 23.29], [2.32, 3.15, 25.65], [0.01, 4.8, 25.53], [0.0, 6.24, 27.83], [2.32, 1.76, 28.13], [2.33, 4.95, 50.49], [0.03, 0.1, 50.34], [2.34, 1.62, 50.66], [0.03, 1.67, 48.3], [2.33, 3.28, 48.31], [0.02, 4.9, 48.28], [2.33, 4.93, 46.02], [0.03, 0.02, 46.02], [2.34, 1.65, 46.02], [0.03, 1.66, 43.77], [2.33, 3.28, 43.77], [0.03, 4.91, 43.77], [2.33, 4.93, 41.52], [0.03, 0.02, 41.52], [2.34, 1.65, 41.52], [0.03, 1.66, 39.27], [2.33, 3.28, 39.27], [0.03, 4.91, 39.27], [2.33, 4.93, 37.02], [0.03, 0.02, 37.02], [2.34, 1.65, 37.02], [0.03, 1.67, 34.78], [2.33, 3.27, 34.78], [0.02, 4.91, 34.78], [2.33, 4.92, 32.52], [0.02, 0.01, 32.51], [2.33, 1.64, 32.54], [0.02, 1.64, 30.31], [2.33, 3.26, 30.32], [0.02, 4.83, 30.32]], "relaxed_positions_A": [[2.3, 3.73, 7.75], [4.61, 5.04, 6.94], [4.61, 6.46, 9.36], [2.3, 1.58, 9.49], [2.31, 3.26, 11.75], [0.0, 4.9, 11.75], [0.0, 6.53, 14.06], [2.31, 1.63, 14.06], [2.31, 3.26, 16.37], [0.0, 4.9, 16.37], [0.0, 0.0, 18.68], [2.31, 1.63, 18.68], [2.31, 3.26, 20.98], [0.0, 4.9, 20.98], [0.0, 0.0, 23.29], [2.31, 1.63, 23.29], [2.32, 3.18, 25.67], [0.01, 4.82, 25.51], [0.01, 6.28, 27.84], [2.32, 1.79, 28.13], [2.32, 4.93, 50.5], [0.02, 0.08, 50.36], [2.33, 1.6, 50.67], [0.02, 1.65, 48.32], [2.33, 3.27, 48.33], [0.02, 4.89, 48.3], [2.33, 4.91, 46.04], [0.02, 0.0, 46.04], [2.33, 1.63, 46.04], [0.02, 1.65, 43.79], [2.33, 3.27, 43.79], [0.02, 4.9, 43.79], [2.33, 4.91, 41.54], [0.02, 0.0, 41.54], [2.33, 1.63, 41.54], [0.02, 1.65, 39.29], [2.33, 3.27, 39.29], [0.02, 4.9, 39.29], [2.33, 4.91, 37.04], [0.02, 0.0, 37.04], [2.33, 1.63, 37.04], [0.02, 1.65, 34.79], [2.33, 3.26, 34.79], [0.02, 4.9, 34.79], [2.33, 4.91, 32.53], [0.02, 0.01, 32.53], [2.33, 1.63, 32.55], [0.02, 1.63, 30.32], [2.33, 3.22, 30.35], [0.02, 4.81, 30.31]], "largest_force_eV_per_A": 0.024}, "notes_on_the_results": {"warnings": ["In r²SCAN's narrower gaps the two crystals' bands overlap, so charge that passes between them may make the offsets too small."]}, "run_times": ["structure search with the learned potential PET-MAD and D3 (50 atoms): 95 s on 16 vCPUs (AMD EPYC).", "r²SCAN+rVV10 potentials and edges of a bulk crystal in our DFT code, 2 runs (2 to 3 atoms): 4 to 10 s each on 16 vCPUs (AMD EPYC).", "HSE06 band edges of a bulk crystal in our DFT code, 2 runs (2 to 3 atoms): 9 to 12 s each on 16 vCPUs (AMD EPYC).", "r²SCAN+rVV10 relaxation of a slab in our DFT code, 3 runs (20 to 50 atoms): 17 to 184 s each on 16 vCPUs (AMD EPYC).", "r²SCAN+rVV10 single point of a slab in our DFT code, 3 runs (20 to 50 atoms): 28 to 100 s each on 16 vCPUs (AMD EPYC, Intel Xeon)."]}